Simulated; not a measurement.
{"material": "Cmcm TiSi₂(021) on Pnma Sb₂Se₃(101)", "family": "metals on semiconductors and insulators", "design": {"substrate": "Sb2Se3", "film": "TiSi2 Cmcm", "fit": 1}, "method": "One abrupt interface between two stoichiometric slabs in vacuum, at 0 K, with the film strained to the substrate. Indices are on the axes of each space group's standard setting. Each crystal was relaxed beforehand in r²SCAN+rVV10 in VASP. The learned potential PET-MAD ranked its faces and endings, and with D3 chose the arrangement, and but for magnetic metals and some other magnets set the film's thinning and inner displacements and each slab's far face, which DFT holds as they are. r²SCAN+rVV10 in our DFT code (PAW, 480 eV, dipole correction) relaxed up to 6 Å on each side of the interface, and the same atoms of each slab alone, for up to three pairs of endings. The values are those of the pair with the highest work of separation less the cost of its two cuts, which is the potential's less what the bare slabs gain in DFT. Band edges are those of the unstrained bulk crystals in HSE06, plus any spin–orbit shift from r²SCAN in VASP, lined up by the atoms' potentials in each slab's middle, and followed to the interface along any field there.", "check_against_measurements": {"summary": "The barriers were compared with published measurements on 249 pairs, whatever face was measured and with a pair's two barriers related by its measured gap, and were 0.45 eV off for electrons and 0.53 for holes (root mean square), with the largest misses on wide gaps. Their differences between two substrates under one metal beat predicting none, though for electrons only narrowly without the gaps of over 5 eV, but those between two metals on one substrate didn't: they were 0.44 eV off against 0.38, though 70% of those measured at 0.2 eV or more had the right sign. The works were compared with those of 62 pairs, mostly from liquid drops on ceramics or glass and then raised by 28% (the median by which the solid metals' calculated surface energies exceed their liquids' measured surface tensions), and were 0.76 J/m² too high on average, most of all on nitrides, SiC and diamond, and their differences were worse than predicting none (1.04 against 0.54 J/m²). The dipole is unchecked. Where two metals' barriers were calculated to differ by 0.65 eV or more, the measured difference was typically a third of that, so a ranking of metals is the calculation's, and may not hold in real contacts. The 25 electron barriers that were calculated at 0.6 eV or less, with 1.5 eV or more for holes, were 0.5 eV too low on average. About a fifth of the library was added after this comparison: most of its magnets, ordered alloys and semimetals, every crystal of over 24 atoms, and those with Pr, Nd or a noble gas. Eleven electron barriers with those metals, seven of them Cr's, were then 0.77 eV off, or 0.43 without Cr on BN, which was 2.2 eV too low. Three more were stopped unfinished.", "properties": {"electron barrier": {"bar": "missed, with an error in a change of substrate of 0.63 eV, against a bar of 0.40 and 1.31 for predicting no change", "least_change_taken_as_resolved": "0.65 eV"}, "hole barrier": {"bar": "missed, with an error in a change of substrate of 0.80 eV, against a bar of 0.40 and 1.71 for predicting no change", "least_change_taken_as_resolved": "0.8 eV"}}, "failed": {"a barrier's change between two metals on one substrate": "an error of 0.44 eV, against a bar of 0.40 and 0.38 for predicting no change", "work of separation": "an error in a change of 1.04 J/m², against a bar of 0.45 and 0.54 for predicting no change"}}, "known_limit": "Against measurements of liquid metals on crystals with a gap, this method's works of separation did worse than predicting no change. They are those of ideal, clean faces, and can be many times the measured ones, above all on diamond, SiC and nitrides.", "warnings": ["Nothing tests how far the two crystals would react in time, or whether this interface could be grown. Other faces, endings or oxygen contents can give very different values."], "caution": "Some of these results are doubtful; see the notes after them.", "substrate": {"formula": "Sb2Se3", "space_group": "Pnma", "lattice_lengths_A": [11.993, 3.991, 11.636], "face": "(101)", "cells_in_the_ending": 1, "outer_planes_before_relaxing": "Se, Se at 1.4 Å, Sb at 1.8 Å, SbSe at 2.2 Å", "on_the_relaxed_bare_face": "each element's outermost atom lies at a depth of 0.0 Å for Se and 1.7 Å for Sb", "hse06_gap_eV": 1.34, "r2scan_rvv10_gap_without_spin_orbit_coupling_eV": 1.12, "spin_orbit_coupling_included": true, "bare_ionisation_energy_eV": 5.89, "bare_electron_affinity_eV": 4.55}, "film": {"formula": "TiSi2", "space_group": "Cmcm", "lattice_lengths_A": [3.522, 13.501, 3.563], "face": "(021)", "cells_in_the_ending": 1, "outer_planes_before_relaxing": "Si, Si at 0.4 Å, Ti₂ at 1.2 Å, Si at 1.9 Å", "on_the_relaxed_bare_face": "each element's outermost atom lies at a depth of 0.0 Å for Si and 1.1 Å for Ti", "note": "The lattice lengths are the unstrained crystal's, and the bare levels the strained film's.", "bare_work_function_eV": 4.93}, "fit": "5 cells of TiSi₂(021) on 2 of Sb₂Se₃(101), with [1-12] along [010], in 133.4 Å² and 240 atoms; the film is strained by +1.9% and −2.6% in the plane and +0.8% along its normal", "values": {"electron_barrier_eV": 0.35, "hole_barrier_eV": 1.0, "work_of_separation_J_per_m2": 1.01, "shortest_distance_across_A": 2.27, "interface_dipole_eV": 0.03}, "standard_errors": {}, "definitions": {"electron_barrier_eV": "The substrate's conduction edge less the Fermi level.", "hole_barrier_eV": "The Fermi level less the substrate's valence edge.", "work_of_separation_J_per_m2": "The energy to part the interface into two relaxed slabs, with the film still strained.", "shortest_distance_across_A": "The shortest distance between an atom of the substrate and one of the film.", "interface_dipole_eV": "How far joining raises the film's levels against the substrate's, from where a common vacuum level puts them."}, "search": ["the learned potential PET-MAD, with D3's dispersion, relaxed 32 placings, and has a work of separation of 1.16 J/m² for this one", "Sb₂Se₃ ends, before relaxing and in one cell of its face, in Se, Se at 1.4 Å, Sb at 1.8 Å, SbSe at 2.2 Å", "TiSi₂ ends, before relaxing and in one cell of its face, in Si, Si at 0.4 Å, Ti₂ at 1.2 Å, Si at 1.9 Å"], "other_endings": [], "bonding": "shortest distance across 2.27 Å (Si–Se, the film's atom first); contacts within 1.17 times their covalent radii and 0.7 Å of both atoms' shortest: Si–Se 4.5 per nm² at 2.27–2.46 Å, Si–Sb 3.0 per nm² at 2.51–2.57 Å, Ti–Se 4.5 per nm² at 2.65–2.87 Å, Ti–Sb 0.7 per nm² at 2.95 Å", "structure": {"cell_A": [[-7.983, 0.0, 0.0], [-3.991, -16.71, 0.0], [0.0, 0.0, 51.2]], "symbols": "Se Se Sb Se Sb Sb Se Sb Se Se Se Se Sb Se Sb Sb Se Sb Se Se Se Se Sb Se Sb Sb Se Sb Se Se Se Se Sb Se Sb Sb Se Sb Se Se Se Se Sb Se Sb Sb Se Sb Se Se Se Se Sb Se Sb Sb Se Sb Se Se Se Se Sb Se Sb Sb Se Sb Se Se Se Se Sb Se Sb Sb Se Sb Se Se Se Se Sb Se Sb Sb Se Sb Se Se Se Se Sb Se Sb Sb Se Sb Se Se Se Se Sb Se Sb Sb Se Sb Se Se Se Se Sb Se Sb Sb Se Sb Se Se Si Si Ti Ti Si Si Si Si Ti Ti Si Si Si Si Ti Ti Si Si Si Si Ti Ti Si Si Si Si Ti Ti Si Si Si Si Ti Ti Si Si Si Si Ti Ti Si Si Si Si Ti Ti Si Si Si Si Ti Ti Si Si Si Si Ti Ti Si Si Si Si Ti Ti Si Si Si Si Ti Ti Si Si Si Si Ti Ti Si Si Si Si Ti Ti Si Si Si Si Ti Ti Si Si Si Si Ti Ti Si Si Si Si Ti Ti Si Si Si Si Ti Ti Si Si Si Si Ti Ti Si Si Si Si Ti Ti Si Si", "substrate_atoms": 120, "positions_from_the_learned_potential_A": [[-4.99, -1.8, 6.53], [-6.98, -4.92, 7.78], [-6.98, -2.3, 8.18], [-6.99, -8.43, 8.22], [-5.0, -10.12, 8.68], [-4.99, -5.67, 9.61], [-6.99, -12.59, 9.65], [-5.0, -14.71, 10.26], [-4.99, -3.3, 10.62], [-6.99, -16.53, 10.99], [-5.0, -9.75, 11.28], [-6.98, -6.31, 11.8], [-7.0, -11.61, 12.03], [-4.99, -13.74, 12.66], [-6.99, -3.87, 12.67], [-6.99, -16.08, 13.64], [-4.99, -1.16, 13.8], [-4.99, -7.21, 14.14], [-4.99, -4.57, 14.51], [-4.99, -10.4, 14.71], [-6.99, -7.32, 15.93], [-6.99, -13.15, 16.12], [-6.99, -10.51, 16.5], [-6.99, -16.56, 16.84], [-4.99, -1.64, 17.0], [-4.99, -13.86, 17.97], [-6.99, -3.98, 17.98], [-4.99, -6.11, 18.6], [-4.99, -11.42, 18.87], [-6.99, -7.93, 19.36], [-4.99, -1.18, 19.64], [-6.99, -14.41, 20.12], [-6.99, -3.0, 20.39], [-4.99, -5.13, 21.01], [-6.99, -11.97, 21.02], [-6.99, -7.48, 21.99], [-4.99, -9.26, 22.15], [-4.99, -15.31, 22.49], [-4.99, -12.67, 22.87], [-4.99, -1.79, 23.06], [-6.99, -15.42, 24.28], [-6.99, -4.55, 24.48], [-6.99, -1.9, 24.85], [-6.99, -7.95, 25.19], [-4.99, -9.74, 25.35], [-4.99, -5.25, 26.32], [-7.05, -12.04, 26.26], [-4.95, -14.45, 27.02], [-5.02, -2.85, 27.61], [-7.18, -16.22, 27.82], [-5.03, -9.25, 27.99], [-6.96, -5.99, 28.29], [-7.16, -11.28, 28.7], [-5.23, -13.43, 29.45], [-6.93, -3.77, 29.53], [-6.94, -15.36, 30.32], [-4.93, -1.4, 31.59], [-4.41, -7.17, 30.73], [-4.81, -4.62, 31.18], [-5.57, -10.43, 31.87], [-1.0, -1.8, 6.53], [-2.99, -4.92, 7.78], [-2.99, -2.3, 8.18], [-3.0, -8.43, 8.22], [-8.99, -10.12, 8.68], [-8.98, -5.67, 9.61], [-10.98, -12.59, 9.65], [-8.99, -14.71, 10.26], [-1.0, -3.3, 10.62], [-10.98, -16.53, 10.99], [-8.99, -9.75, 11.28], [-2.99, -6.31, 11.8], [-3.0, -11.61, 12.03], [-8.98, -13.74, 12.66], [-2.99, -3.87, 12.67], [-10.98, -16.08, 13.64], [-1.0, -1.16, 13.8], [-8.98, -7.21, 14.14], [-8.98, -4.57, 14.51], [-8.98, -10.4, 14.71], [-2.99, -7.32, 15.93], [-10.98, -13.15, 16.12], [-2.99, -10.51, 16.5], [-10.98, -16.56, 16.84], [-1.0, -1.64, 17.0], [-8.98, -13.86, 17.97], [-2.99, -3.98, 17.98], [-8.98, -6.11, 18.6], [-8.98, -11.42, 18.87], [-2.99, -7.93, 19.36], [-1.0, -1.18, 19.64], [-10.98, -14.41, 20.12], [-2.99, -3.0, 20.39], [-8.98, -5.13, 21.01], [-2.99, -11.97, 21.02], [-2.99, -7.48, 21.99], [-8.98, -9.26, 22.15], [-8.98, -15.31, 22.49], [-8.98, -12.67, 22.87], [-1.0, -1.79, 23.06], [-10.98, -15.42, 24.28], [-2.99, -4.55, 24.48], [-2.99, -1.9, 24.85], [-2.99, -7.95, 25.19], [-8.98, -9.74, 25.35], [-8.98, -5.25, 26.32], [-3.15, -12.23, 26.37], [-9.13, -14.39, 27.04], [-0.96, -2.8, 27.3], [-11.01, -16.06, 27.87], [-9.13, -9.33, 28.04], [-2.86, -5.86, 28.35], [-3.12, -11.01, 28.65], [-9.02, -13.2, 29.37], [-2.85, -3.45, 29.25], [-11.0, -14.89, 31.56], [-1.21, -0.62, 30.56], [-7.18, -7.96, 31.02], [-8.39, -5.61, 31.52], [-9.68, -9.89, 31.62], [-8.01, -14.99, 44.67], [-3.53, -14.25, 44.34], [-2.79, -0.32, 43.6], [-10.04, -16.31, 43.4], [-4.6, -15.76, 42.78], [-7.81, -15.04, 42.37], [-9.99, -14.57, 41.55], [-1.87, -0.53, 41.15], [-8.39, -16.67, 40.47], [-11.7, -15.95, 40.21], [-6.24, -15.39, 39.58], [-9.37, -14.7, 39.22], [-3.57, -14.22, 38.36], [-3.48, -0.17, 38.02], [-10.0, -16.33, 37.38], [-5.33, -15.6, 37.11], [-7.85, -15.04, 36.45], [-10.95, -14.38, 36.09], [-1.94, -0.52, 35.25], [-9.12, -16.55, 34.87], [-11.68, -15.95, 34.28], [-6.91, -15.29, 34.04], [-9.31, -14.7, 33.4], [-5.02, -13.94, 32.88], [-7.21, -11.65, 44.67], [-2.73, -10.91, 44.34], [-5.98, -13.69, 43.6], [-9.24, -12.97, 43.4], [-3.8, -12.42, 42.78], [-7.01, -11.7, 42.37], [-9.19, -11.23, 41.55], [-5.07, -13.89, 41.15], [-7.59, -13.33, 40.47], [-10.9, -12.61, 40.21], [-5.44, -12.05, 39.58], [-8.57, -11.36, 39.22], [-2.77, -10.88, 38.36], [-6.67, -13.53, 38.02], [-9.21, -12.98, 37.37], [-4.53, -12.24, 37.08], [-7.05, -11.69, 36.44], [-10.17, -11.01, 36.06], [-5.12, -13.89, 35.21], [-8.26, -13.2, 34.9], [-10.83, -12.71, 34.26], [-6.18, -11.9, 33.97], [-8.73, -11.42, 33.27], [-3.5, -10.93, 32.71], [-6.41, -8.31, 44.67], [-1.93, -7.57, 44.34], [-5.18, -10.34, 43.6], [-8.44, -9.62, 43.4], [-3.0, -9.08, 42.78], [-6.21, -8.35, 42.37], [-8.4, -7.88, 41.55], [-4.27, -10.55, 41.15], [-6.79, -9.99, 40.47], [-10.1, -9.26, 40.21], [-4.65, -8.71, 39.58], [-7.77, -8.01, 39.22], [-1.97, -7.54, 38.36], [-5.88, -10.18, 38.0], [-8.42, -9.62, 37.34], [-3.74, -8.92, 37.06], [-6.26, -8.35, 36.4], [-9.43, -7.61, 36.06], [-4.3, -10.57, 35.08], [-7.55, -9.88, 34.82], [-10.06, -9.23, 34.25], [-5.35, -8.61, 33.89], [-7.92, -7.98, 33.48], [-3.17, -7.28, 32.98], [-5.61, -4.97, 44.67], [-1.13, -4.23, 44.34], [-4.39, -7.0, 43.6], [-7.64, -6.28, 43.4], [-2.2, -5.74, 42.78], [-5.42, -5.01, 42.37], [-7.6, -4.54, 41.55], [-3.47, -7.21, 41.15], [-6.0, -6.64, 40.47], [-9.3, -5.92, 40.21], [-3.85, -5.37, 39.58], [-6.97, -4.67, 39.22], [-1.17, -4.2, 38.36], [-5.09, -6.85, 37.99], [-7.6, -6.29, 37.33], [-2.94, -5.56, 37.08], [-5.45, -4.98, 36.4], [-8.58, -4.31, 36.06], [-3.67, -7.15, 35.24], [-6.69, -6.44, 34.79], [-9.3, -5.88, 34.17], [-4.54, -5.14, 33.9], [-7.15, -4.58, 33.31], [-2.4, -3.77, 32.89], [-4.81, -1.62, 44.67], [-0.33, -0.88, 44.34], [-3.59, -3.66, 43.6], [-6.84, -2.94, 43.4], [-1.41, -2.39, 42.78], [-4.62, -1.67, 42.37], [-6.8, -1.2, 41.55], [-2.67, -3.87, 41.15], [-5.2, -3.3, 40.47], [-8.51, -2.58, 40.21], [-3.05, -2.03, 39.58], [-6.17, -1.33, 39.22], [-0.37, -0.86, 38.36], [-4.28, -3.51, 38.01], [-6.8, -2.95, 37.35], [-2.13, -2.23, 37.12], [-4.64, -1.68, 36.44], [-7.76, -0.98, 36.08], [-2.76, -3.82, 35.2], [-5.86, -3.07, 34.81], [-8.46, -2.57, 34.26], [-3.72, -1.8, 33.93], [-6.4, -1.24, 33.29], [-1.61, -0.53, 32.84]], "relaxed_positions_A": [[-4.99, -1.8, 6.53], [-6.98, -4.92, 7.78], [-6.98, -2.3, 8.18], [-6.99, -8.43, 8.22], [-5.0, -10.12, 8.68], [-4.99, -5.67, 9.61], [-6.99, -12.59, 9.65], [-5.0, -14.71, 10.26], [-4.99, -3.3, 10.62], [-6.99, -16.53, 10.99], [-5.0, -9.75, 11.28], [-6.98, -6.31, 11.8], [-7.0, -11.61, 12.03], [-4.99, -13.74, 12.66], [-6.99, -3.87, 12.67], [-6.99, -16.08, 13.64], [-4.99, -1.16, 13.8], [-4.99, -7.21, 14.14], [-4.99, -4.57, 14.51], [-4.99, -10.4, 14.71], [-6.99, -7.32, 15.93], [-6.99, -13.15, 16.12], [-6.99, -10.51, 16.5], [-6.99, -16.56, 16.84], [-4.99, -1.64, 17.0], [-4.99, -13.86, 17.97], [-6.99, -3.98, 17.98], [-4.99, -6.11, 18.6], [-4.99, -11.42, 18.87], [-6.99, -7.93, 19.36], [-4.99, -1.18, 19.64], [-6.99, -14.41, 20.12], [-6.99, -3.0, 20.39], [-4.99, -5.13, 21.01], [-6.99, -11.97, 21.02], [-6.99, -7.48, 21.99], [-4.99, -9.26, 22.15], [-4.99, -15.31, 22.49], [-4.99, -12.67, 22.87], [-4.99, -1.79, 23.06], [-6.99, -15.42, 24.28], [-6.99, -4.55, 24.48], [-6.99, -1.9, 24.85], [-6.99, -7.95, 25.19], [-4.99, -9.74, 25.35], [-4.99, -5.25, 26.32], [-7.07, -12.02, 26.25], [-4.99, -14.44, 27.02], [-5.02, -2.84, 27.53], [-7.17, -16.23, 27.81], [-5.04, -9.25, 27.97], [-6.96, -5.98, 28.29], [-7.16, -11.29, 28.7], [-5.27, -13.42, 29.43], [-6.95, -3.79, 29.59], [-6.95, -15.46, 30.35], [-4.91, -1.39, 31.56], [-4.48, -7.15, 30.81], [-4.81, -4.59, 31.17], [-5.55, -10.43, 31.86], [-1.0, -1.8, 6.53], [-2.99, -4.92, 7.78], [-2.99, -2.3, 8.18], [-3.0, -8.43, 8.22], [-8.99, -10.12, 8.68], [-8.98, -5.67, 9.61], [-10.98, -12.59, 9.65], [-8.99, -14.71, 10.26], [-1.0, -3.3, 10.62], [-10.98, -16.53, 10.99], [-8.99, -9.75, 11.28], [-2.99, -6.31, 11.8], [-3.0, -11.61, 12.03], [-8.98, -13.74, 12.66], [-2.99, -3.87, 12.67], [-10.98, -16.08, 13.64], [-1.0, -1.16, 13.8], [-8.98, -7.21, 14.14], [-8.98, -4.57, 14.51], [-8.98, -10.4, 14.71], [-2.99, -7.32, 15.93], [-10.98, -13.15, 16.12], [-2.99, -10.51, 16.5], [-10.98, -16.56, 16.84], [-1.0, -1.64, 17.0], [-8.98, -13.86, 17.97], [-2.99, -3.98, 17.98], [-8.98, -6.11, 18.6], [-8.98, -11.42, 18.87], [-2.99, -7.93, 19.36], [-1.0, -1.18, 19.64], [-10.98, -14.41, 20.12], [-2.99, -3.0, 20.39], [-8.98, -5.13, 21.01], [-2.99, -11.97, 21.02], [-2.99, -7.48, 21.99], [-8.98, -9.26, 22.15], [-8.98, -15.31, 22.49], [-8.98, -12.67, 22.87], [-1.0, -1.79, 23.06], [-10.98, -15.42, 24.28], [-2.99, -4.55, 24.48], [-2.99, -1.9, 24.85], [-2.99, -7.95, 25.19], [-8.98, -9.74, 25.35], [-8.98, -5.25, 26.32], [-3.17, -12.24, 26.35], [-9.14, -14.4, 27.03], [-0.95, -2.79, 27.26], [-11.05, -16.07, 27.84], [-9.14, -9.32, 28.01], [-2.87, -5.85, 28.34], [-3.13, -11.02, 28.64], [-9.04, -13.21, 29.35], [-2.9, -3.42, 29.16], [-10.99, -15.03, 31.58], [-1.16, -0.64, 30.55], [-7.29, -7.94, 30.98], [-8.41, -5.55, 31.5], [-9.69, -9.93, 31.61], [-7.97, -15.0, 44.72], [-3.49, -14.26, 44.39], [-2.75, -0.33, 43.65], [-10.0, -16.32, 43.45], [-4.56, -15.77, 42.83], [-7.77, -15.05, 42.42], [-9.96, -14.58, 41.6], [-1.84, -0.54, 41.2], [-8.35, -16.68, 40.52], [-11.66, -15.96, 40.26], [-6.2, -15.4, 39.63], [-9.33, -14.71, 39.27], [-3.53, -14.23, 38.41], [-3.46, -0.18, 38.05], [-9.98, -16.34, 37.41], [-5.29, -15.6, 37.14], [-7.84, -15.04, 36.47], [-10.94, -14.38, 36.13], [-1.92, -0.5, 35.26], [-9.12, -16.53, 34.85], [-11.67, -15.95, 34.29], [-6.87, -15.25, 34.06], [-9.26, -14.65, 33.37], [-4.91, -13.95, 32.92], [-7.17, -11.66, 44.72], [-2.69, -10.92, 44.39], [-5.94, -13.7, 43.65], [-9.2, -12.98, 43.45], [-3.76, -12.43, 42.83], [-6.97, -11.71, 42.42], [-9.16, -11.24, 41.6], [-5.03, -13.9, 41.2], [-7.55, -13.34, 40.52], [-10.86, -12.62, 40.26], [-5.41, -12.06, 39.63], [-8.53, -11.37, 39.27], [-2.73, -10.89, 38.41], [-6.65, -13.54, 38.04], [-9.2, -12.98, 37.41], [-4.5, -12.24, 37.1], [-7.04, -11.68, 36.46], [-10.16, -11.01, 36.1], [-5.1, -13.89, 35.24], [-8.26, -13.19, 34.91], [-10.82, -12.71, 34.28], [-6.18, -11.91, 33.97], [-8.72, -11.44, 33.27], [-3.53, -10.9, 32.78], [-6.37, -8.32, 44.72], [-1.89, -7.58, 44.39], [-5.15, -10.36, 43.65], [-8.4, -9.63, 43.45], [-2.96, -9.09, 42.83], [-6.18, -8.36, 42.42], [-8.36, -7.89, 41.6], [-4.23, -10.56, 41.2], [-6.76, -10.0, 40.52], [-10.07, -9.28, 40.26], [-4.61, -8.72, 39.63], [-7.73, -8.02, 39.27], [-1.93, -7.55, 38.41], [-5.86, -10.19, 38.03], [-8.4, -9.63, 37.38], [-3.71, -8.92, 37.09], [-6.25, -8.36, 36.41], [-9.41, -7.63, 36.09], [-4.29, -10.57, 35.12], [-7.55, -9.88, 34.81], [-10.07, -9.25, 34.26], [-5.34, -8.6, 33.92], [-7.91, -7.98, 33.46], [-3.12, -7.3, 32.98], [-5.57, -4.98, 44.72], [-1.09, -4.24, 44.39], [-4.35, -7.01, 43.65], [-7.6, -6.29, 43.45], [-2.17, -5.75, 42.83], [-5.38, -5.02, 42.42], [-7.56, -4.55, 41.6], [-3.43, -7.22, 41.2], [-5.96, -6.66, 40.52], [-9.27, -5.93, 40.26], [-3.81, -5.38, 39.63], [-6.93, -4.68, 39.27], [-1.13, -4.21, 38.41], [-5.07, -6.86, 38.02], [-7.59, -6.29, 37.36], [-2.92, -5.56, 37.11], [-5.44, -4.99, 36.4], [-8.58, -4.32, 36.1], [-3.63, -7.15, 35.25], [-6.7, -6.45, 34.78], [-9.31, -5.88, 34.21], [-4.55, -5.12, 33.87], [-7.14, -4.55, 33.35], [-2.4, -3.78, 32.94], [-4.77, -1.63, 44.72], [-0.3, -0.89, 44.39], [-3.55, -3.67, 43.65], [-6.8, -2.95, 43.45], [-1.37, -2.4, 42.83], [-4.58, -1.68, 42.42], [-6.76, -1.21, 41.6], [-2.63, -3.88, 41.2], [-5.16, -3.31, 40.52], [-8.47, -2.59, 40.26], [-3.01, -2.04, 39.63], [-6.14, -1.34, 39.27], [-0.34, -0.87, 38.41], [-4.26, -3.52, 38.04], [-6.78, -2.95, 37.38], [-2.09, -2.23, 37.13], [-4.62, -1.66, 36.45], [-7.76, -0.97, 36.12], [-2.75, -3.82, 35.23], [-5.85, -3.07, 34.8], [-8.49, -2.56, 34.28], [-3.7, -1.77, 33.92], [-6.4, -1.24, 33.28], [-1.62, -0.5, 32.87]], "largest_force_eV_per_A": 0.038}, "notes_on_the_results": {"warnings": ["The joined cell has rearranged, moving an atom of Se in Sb₂Se₃ by 4.0 Å, and another search could end elsewhere.", "The crystals have begun to react or mix, and the values include that. These atoms have lost at least half of their shortest bonds to their own crystal, and are bonded to the other: 2 Se of Sb₂Se₃ (from Sb to Si)."]}, "run_times": ["structure search with the learned potential PET-MAD and D3 (240 atoms): 736 s on 16 vCPUs (AMD EPYC).", "r²SCAN+rVV10 potentials and edges of a bulk crystal in our DFT code (20 atoms): 27 s on 16 vCPUs (AMD EPYC).", "HSE06 band edges of a bulk crystal in our DFT code (20 atoms): 43 s on 16 vCPUs (AMD EPYC).", "r²SCAN+rVV10 relaxation of a slab in our DFT code, 3 runs (120 to 240 atoms): 80 to 1,601 s each on 16 vCPUs (AMD EPYC).", "r²SCAN+rVV10 single point of a slab in our DFT code, 3 runs (120 to 240 atoms): 84 to 1,038 s each on 16 vCPUs (AMD EPYC, Intel Xeon)."]}